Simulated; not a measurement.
{"title": "Ordered monolayers of R–COOH (R = 1H,1H,2H,2H-perfluorohexyl) on bare monoclinic HfO₂(-111)", "method": "Plane-wave PAW DFT in VASP 6.6.1, at 0 K with no vibrations. rev-vdW-DF2 relaxed the structures, and r²SCAN+rVV10, optB88-vdW and BEEF-vdW are single points on those. The three vdW-DFs use VASP's recommended PAW datasets at 500 eV, and r²SCAN+rVV10 harder ones at 600 eV. The single points have real-space projectors, a dipole correction and on a metal a finer mesh of k-points than the relaxations. Smearing is Gaussian, of 0.15 eV on a metal and otherwise 0.03, and energies are extrapolated to none. At each density, rigid molecules with extended chains were packed from random starts, the learned potential PET-MAD-S with D3 relaxed and varied the best of those, and DFT relaxed the lowest few. The free molecule is the lowest of up to four conformers, with its chain extended. A second search on the potential began from the lowest arrangements of the heads and their protons that it had found with ethyl tails.", "known_errors": "This kind of calculation missed our marks against measured monolayers, each of which was compared at its measured density, or else at the one with the lowest energy per molecule. For 33 layers the change of work function was off by 0.5 to 0.6 eV (69 to 87%, by the functional), mostly too negative, which is about as poor as guessing one value. Only 8 of those were measured from a clean face, and there rev-vdW-DF2 was off by 0.4 eV (56%). The tilts of 22 were off by 23° (109%), mostly too large. The thicknesses of 13 were off by 18%, and the densities of 18 by 19%, both mostly too small. The energies are unchecked. A second, harder search of 55 random layers found a packing over 0.1 eV lower for 3 of them, by up to 0.3 eV (16%). It moved their changes of work function, which depend strongly on the packing, by about 0.14 eV (12%) on average, and by up to 1.6 eV. Finer k-points moved 16 layers' energies by at most 0.02 eV (0.3% on average). The layer is a perfect crystal with at most three molecules in its cell, on a flat face. So small a cell can space the heads unevenly, which overstates a layer's crowding. A real layer has disordered chains, domains and pinholes, and may rebuild the face, as thiolates do on Cu, Ag and Au by binding adatoms. The search started from the stated form of the head, with acidic protons free to move, so another form may be lower. No barrier to forming the layer, or to its falling apart, was calculated. The energies leave out the entropy that a gas loses on binding, and any solvent, so they don't by themselves say which density forms. ", "face": {"name": "bare monoclinic HfO₂(-111)", "made": "The slab was cut from the bulk crystal, with 3 trilayers, of which the lowest is held. Its back is bare and relaxed. It keeps the lattice constants of r²SCAN+rVV10, and was relaxed again in each layer's own cell."}, "molecule": {"formula": "C₇H₅F₉O₂", "smiles": "OC(=O)CCC(F)(F)C(F)(F)C(F)(F)C(F)(F)F", "R": "1H,1H,2H,2H-perfluorohexyl"}, "equation": "R–COOH → RCOO* + H*", "notation": "* marks what is on the face, and a negative energy is downhill from the clean face and the gas. The H* is on one of the face's anions. A tilt is from the face's normal, and the thickness runs from the clean face's highest atom to each molecule's highest, both other than H, and is averaged over the cell's molecules. The change of work function is that of the vacuum level over the face, against that under the slab. It leaves out band bending.", "layers": [{"molecules_per_nm²": 3.44, "area_per_molecule_Å²": 29.1, "molecules_in_the_cell": 3, "k_points": "2×3", "energy_of_the_equation_per_molecule_eV": {"rev-vdW-DF2": -2.65, "r²SCAN+rVV10": -3.04, "optB88-vdW": -3.03, "BEEF-vdW": -2.33}, "energy_per_area_in_rev-vdW-DF2_eV_per_nm²": -9.1, "change_of_work_function_eV": {"rev-vdW-DF2": -0.76, "r²SCAN+rVV10": -0.75, "optB88-vdW": -0.75, "BEEF-vdW": -0.64}, "tilt_of_each_tail_degrees": [49, 50, 29], "thickness_Å": 8.6, "gauche_bonds_within_the_cell's_tails": 1, "each_molecule's_bonds_to_the_face_Å": ["O–Hf 2.20, O–Hf 2.24", "O–Hf 2.21, O–Hf 2.26", "O–Hf 2.18, O–Hf 2.24"], "packings_relaxed_with_the_potential": 477, "DFT's_other_packings_above_it_eV_per_molecule": [0.03, 0.14]}, {"molecules_per_nm²": 2.29, "area_per_molecule_Å²": 43.7, "molecules_in_the_cell": 1, "k_points": "3×3", "energy_of_the_equation_per_molecule_eV": {"rev-vdW-DF2": -2.96, "r²SCAN+rVV10": -3.35, "optB88-vdW": -3.29, "BEEF-vdW": -2.62}, "energy_per_area_in_rev-vdW-DF2_eV_per_nm²": -6.8, "change_of_work_function_eV": {"rev-vdW-DF2": -0.39, "r²SCAN+rVV10": -0.38, "optB88-vdW": -0.38, "BEEF-vdW": -0.3}, "tilt_of_each_tail_degrees": [62], "thickness_Å": 6.5, "gauche_bonds_within_the_cell's_tails": 0, "each_molecule's_bonds_to_the_face_Å": ["O–Hf 2.18, O–Hf 2.22"], "packings_relaxed_with_the_potential": 223, "DFT's_other_packings_above_it_eV_per_molecule": [0.01, 0.02, 0.03]}], "between_the_densities": {"molecules_per_nm²_with_the_lowest_energy_per_molecule": {"rev-vdW-DF2": 2.29, "r²SCAN+rVV10": 2.29, "optB88-vdW": 2.29, "BEEF-vdW": 2.29}, "one_density_is_within_0.05_eV_of_the_lowest_in_every_method": true, "energy_of_each_added_molecule_eV": {"from 2.29 to 3.44 per nm²": {"rev-vdW-DF2": -2.0, "r²SCAN+rVV10": -2.4, "optB88-vdW": -2.5, "BEEF-vdW": -1.7}}, "note": "An added molecule's energy is a small difference between two layers, which magnifies their errors several times."}, "structure_of_one_layer": {"molecules_per_nm²": 3.44, "cell_Å": [[6.926, 11.033, 0.0], [-5.605, 3.678, 0.0], [0.0, 0.0, 36.0]], "atoms_Å": ["O 2.32 6.85 1.00 held", "O -0.62 7.77 1.45 held", "O -1.22 4.18 1.55 held", "Hf -1.77 9.66 1.90 held", "O 2.56 4.31 1.95 held", "Hf -1.81 6.23 2.16 held", "Hf 0.65 3.77 2.45 held", "O -3.83 5.67 2.14 held", "Hf -5.03 3.99 2.42 held", "O 0.22 5.78 2.94 held", "O 0.09 9.56 3.15 held", "O 2.91 6.74 3.49 held", "O -1.87 6.58 4.13", "O 1.03 3.84 4.51", "O -5.37 3.94 4.74", "Hf -0.12 5.71 5.05", "O -1.39 4.10 5.23", "Hf 0.38 9.62 5.30", "Hf 2.93 7.19 5.47", "O -1.55 9.04 5.57", "Hf -2.81 7.47 5.75", "O -3.82 5.48 6.05", "O 1.64 5.62 6.26", "O -1.11 6.57 6.62", "O 0.45 10.08 7.33", "O 3.26 7.27 7.62", "O -3.23 7.36 7.84", "Hf -4.16 5.38 8.13", "O -5.44 3.81 8.34", "Hf 2.04 5.69 8.40", "Hf -1.12 6.92 8.64", "O 0.11 5.10 8.65", "Hf -0.66 10.84 8.93", "O -1.55 8.90 8.94", "O -2.41 5.35 9.13", "O 0.42 2.50 9.83", "O -3.95 3.17 1.00 held", "O 5.65 11.45 1.45 held", "O -0.56 11.53 1.55 held", "Hf -2.43 2.31 1.90 held", "O 3.22 11.66 1.95 held", "Hf 4.45 9.91 2.16 held", "Hf 1.31 11.13 2.45 held", "O 2.43 9.34 2.14 held", "Hf 1.24 7.67 2.42 held", "O 0.88 13.13 2.94 held", "O -0.57 2.21 3.15 held", "O -3.36 3.06 3.49 held", "O 4.39 10.26 4.13", "O 1.70 11.20 4.50", "O 0.90 7.64 4.74", "Hf 0.54 13.06 5.05", "O 4.88 7.78 5.20", "Hf -0.28 2.25 5.29", "Hf -3.34 3.48 5.49", "O -2.22 1.66 5.54", "Hf 3.44 11.13 5.76", "O 2.45 9.20 6.07", "O 2.27 12.94 6.29", "O 5.13 10.20 6.63", "O -0.29 2.67 7.34", "O -3.00 3.46 7.66", "O 3.16 11.11 7.91", "Hf 2.12 9.08 8.19", "O 0.89 7.50 8.47", "Hf 2.58 13.05 8.45", "Hf 5.14 10.50 8.65", "O 0.68 12.43 8.69", "Hf -1.20 3.64 8.90", "O -2.30 1.63 9.43", "O 3.87 9.01 9.30", "O 1.10 9.97 9.83", "O -1.05 -0.43 10.76", "C 0.08 -0.72 11.25", "O 1.09 -1.18 10.59", "C 0.29 -0.47 12.73", "C 1.14 -1.51 13.47", "C 0.42 -2.83 13.61", "F 0.17 -3.37 12.36", "F -0.82 -2.65 14.21", "C 1.17 -3.95 14.40", "F 2.38 -4.14 13.79", "F 0.45 -5.12 14.26", "C 1.41 -3.72 15.92", "F 0.27 -3.30 16.53", "F 2.35 -2.73 16.06", "C 1.94 -4.97 16.71", "F 2.35 -4.57 17.93", "F 2.98 -5.54 16.06", "F 0.97 -5.89 16.86", "H 0.80 0.51 12.81", "H -0.69 -0.35 13.21", "H 1.38 -1.14 14.48", "H 2.08 -1.70 12.94", "O -1.09 4.31 11.05", "C -1.07 5.51 11.49", "O -0.86 6.58 10.82", "C -1.38 5.75 12.95", "C -1.67 4.51 13.79", "C -0.44 3.94 14.44", "F 0.19 4.90 15.19", "F 0.47 3.49 13.49", "C -0.77 2.74 15.38", "F -1.25 1.74 14.57", "F -1.77 3.14 16.23", "C 0.38 2.16 16.24", "F 0.84 3.12 17.08", "F 1.39 1.76 15.39", "C 0.04 0.91 17.11", "F 1.15 0.54 17.78", "F -0.35 -0.13 16.33", "F -0.94 1.17 17.99", "H -0.57 6.35 13.39", "H -2.26 6.41 12.97", "H -2.12 3.73 13.16", "H -2.36 4.76 14.60", "O 4.26 6.88 11.04", "C 3.12 6.41 11.36", "O 2.18 6.16 10.53", "C 2.79 6.16 12.81", "C 4.00 5.81 13.70", "C 3.51 5.26 15.03", "F 2.77 4.11 14.82", "F 2.68 6.17 15.64", "C 4.62 4.88 16.05", "F 5.20 6.04 16.48", "F 5.57 4.13 15.39", "C 4.16 4.06 17.30", "F 3.76 2.81 16.89", "F 3.12 4.70 17.89", "C 5.25 3.82 18.40", "F 4.68 3.10 19.39", "F 5.69 4.98 18.92", "F 6.29 3.12 17.90", "H 2.29 7.07 13.20", "H 2.04 5.36 12.84", "H 4.62 6.69 13.88", "H 4.62 5.05 13.21", "H 0.81 2.92 10.61", "H 1.09 9.62 10.74", "H -2.28 1.52 10.40"]}, "run_times": ["rev-vdW-DF2 relaxation of a molecule in VASP, with the learned potential PET-MAD-S choosing the steps, 2 runs (23 atoms): 776 to 960 s each on 32 vCPUs (AMD EPYC).", "single points of a molecule in VASP, in rev-vdW-DF2, optB88-vdW, BEEF-vdW (23 atoms): 309 s on 32 vCPUs (AMD EPYC).", "single points of a molecule in VASP, in r²SCAN+rVV10 (23 atoms): 320 s on 32 vCPUs (AMD EPYC).", "search over packings with the learned potential PET-MAD-S and D3, 6 runs (105 to 141 atoms): 989 to 2,118 s each on 32 vCPUs (AMD EPYC, Intel Xeon).", "rev-vdW-DF2 relaxation in VASP, with the learned potential PET-MAD-S choosing the steps, 9 runs (59 to 141 atoms): 409 to 1,443 s each on 32 vCPUs (AMD EPYC, Intel Xeon).", "single points in VASP, in rev-vdW-DF2, optB88-vdW, BEEF-vdW, 3 runs (59 to 141 atoms): 526 to 1,521 s each on 32 vCPUs (AMD EPYC).", "single points in VASP, in r²SCAN+rVV10, 4 runs (36 to 141 atoms): 923 to 2,712 s each on 32 vCPUs (AMD EPYC).", "single points in VASP, in rev-vdW-DF2, with spin, 2 runs (59 to 141 atoms): 425 to 1,758 s each on 32 vCPUs (AMD EPYC).", "search over packings with the learned potential PET-MAD-S and D3, 6 runs (47 to 59 atoms): 266 to 643 s each on 16 vCPUs (AMD EPYC).", "rev-vdW-DF2 relaxation in VASP, with the learned potential PET-MAD-S choosing the steps, 2 runs (36 atoms): 599 to 818 s each on 16 vCPUs (AMD EPYC, Intel Xeon).", "single points in VASP, in rev-vdW-DF2, optB88-vdW, BEEF-vdW (36 atoms): 701 s on 16 vCPUs (AMD EPYC)."]}